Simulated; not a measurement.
{"series": "Covers on the 0.67 nm (111) film of Ir (fcc)", "what_changes": "the element on its upper face, at 7.8 atoms per nm²", "about": "These values are gathered from the members' own records, and the series may have further members that aren't given here. A pair of members is compared in the methods that have both. The methods disagree on it if two put it in opposite orders, each by more than any stated margin, and it's otherwise too close to tell if one is within that margin. Signs are counted likewise. A percentage is null where the mean size is within the margin. Agreement between methods doesn't show that they're right.", "quantities": [{"quantity": "the change in the ballistic conductance along [10-1], in % of the bare film's", "methods_and_checks": ["Plane-wave DFT in VASP, for perfect, free-standing cuts through the crystal, relaxed in r²SCAN, and scaled to each other method's lattice. The cover has one atom in every 2 repeats of the bare film, or 7.8 per nm². It's perfectly ordered, so it changes the bands but scatters nothing. Its atoms lie 2.7 Å apart, in rows that are 4.7 Å apart and run at 60° to [10-1] and 30° to [1-21]. PBEsol+SOC has spin–orbit coupling. Sizes are nominal. The ballistic conductance counts the open channels at 300 K, and isn't a resistivity. It hasn't been checked against measurements."], "members": [{"member": "Cl", "note": "Cl atoms this close in their rows probably repel one another, so they bind more weakly than in a sparser cover, and their overlap may be much of the change in conductance.", "r²SCAN": -28.0, "PBEsol": -28.0, "RPBE": -27.0, "PBEsol+SOC": -29.0}, {"member": "F", "r²SCAN": -27.0, "PBEsol": -27.0, "RPBE": -27.0, "PBEsol+SOC": -26.0}, {"member": "H", "r²SCAN": -29.0, "PBEsol": -29.0, "RPBE": -29.0, "PBEsol+SOC": -30.0}, {"member": "N", "note": "In r²SCAN the cover is unstable to its molecules at this coverage.", "r²SCAN": -38.0, "PBEsol": -38.0, "RPBE": -38.0, "PBEsol+SOC": -39.0}, {"member": "O", "note": "It has moments in r²SCAN, unlike the bulk in these runs. r²SCAN tends to overestimate a metal's moments, so they may be too large or spurious. The methods differ by over half on the largest moment, which is part of their spread.", "r²SCAN": -30.0, "PBEsol": -26.0, "RPBE": -26.0, "PBEsol+SOC": -31.0}], "agreement": {"margin": 3.0, "all methods": {"on_each_member's_sign": {"agree": 5, "disagree": 0}, "on_each_pair's_order": {"agree": 4, "disagree": 0, "too_close_to_tell": 6}}, "PBEsol against r²SCAN": {"on_each_member's_sign": {"agree": 5, "disagree": 0}, "on_each_pair's_order": {"agree": 4, "disagree": 0, "too_close_to_tell": 6}, "mean_difference": 0.8, "mean_absolute_difference_as_percent_of_the_mean_size": 2.6, "mean_absolute_difference_in_changes_between_members_as_percent_of_their_mean_size": 33.3}, "RPBE against r²SCAN": {"on_each_member's_sign": {"agree": 5, "disagree": 0}, "on_each_pair's_order": {"agree": 4, "disagree": 0, "too_close_to_tell": 6}, "mean_difference": 1.0, "mean_absolute_difference_as_percent_of_the_mean_size": 3.3, "mean_absolute_difference_in_changes_between_members_as_percent_of_their_mean_size": 37.5}, "PBEsol+SOC against r²SCAN": {"on_each_member's_sign": {"agree": 5, "disagree": 0}, "on_each_pair's_order": {"agree": 4, "disagree": 0, "too_close_to_tell": 6}, "mean_difference": -0.6, "mean_absolute_difference_as_percent_of_the_mean_size": 3.3, "mean_absolute_difference_in_changes_between_members_as_percent_of_their_mean_size": 16.7}}}, {"quantity": "the change in the ballistic conductance along [1-21], in % of the bare film's", "methods_and_checks": ["Plane-wave DFT in VASP, for perfect, free-standing cuts through the crystal, relaxed in r²SCAN, and scaled to each other method's lattice. The cover has one atom in every 2 repeats of the bare film, or 7.8 per nm². It's perfectly ordered, so it changes the bands but scatters nothing. Its atoms lie 2.7 Å apart, in rows that are 4.7 Å apart and run at 60° to [10-1] and 30° to [1-21]. PBEsol+SOC has spin–orbit coupling. Sizes are nominal. The ballistic conductance counts the open channels at 300 K, and isn't a resistivity. It hasn't been checked against measurements."], "members": [{"member": "Cl", "note": "Cl atoms this close in their rows probably repel one another, so they bind more weakly than in a sparser cover, and their overlap may be much of the change in conductance.", "r²SCAN": -21.0, "PBEsol": -21.0, "RPBE": -20.0, "PBEsol+SOC": -20.0}, {"member": "F", "r²SCAN": -20.0, "PBEsol": -20.0, "RPBE": -20.0, "PBEsol+SOC": -18.0}, {"member": "H", "r²SCAN": -23.0, "PBEsol": -24.0, "RPBE": -23.0, "PBEsol+SOC": -22.0}, {"member": "N", "note": "In r²SCAN the cover is unstable to its molecules at this coverage.", "r²SCAN": -35.0, "PBEsol": -35.0, "RPBE": -35.0, "PBEsol+SOC": -34.0}, {"member": "O", "note": "It has moments in r²SCAN, unlike the bulk in these runs. r²SCAN tends to overestimate a metal's moments, so they may be too large or spurious. The methods differ by over half on the largest moment, which is part of their spread.", "r²SCAN": -26.0, "PBEsol": -24.0, "RPBE": -24.0, "PBEsol+SOC": -26.0}], "agreement": {"margin": 3.0, "all methods": {"on_each_member's_sign": {"agree": 5, "disagree": 0}, "on_each_pair's_order": {"agree": 5, "disagree": 0, "too_close_to_tell": 5}}, "PBEsol against r²SCAN": {"on_each_member's_sign": {"agree": 5, "disagree": 0}, "on_each_pair's_order": {"agree": 5, "disagree": 0, "too_close_to_tell": 5}, "mean_difference": 0.2, "mean_absolute_difference_as_percent_of_the_mean_size": 2.4, "mean_absolute_difference_in_changes_between_members_as_percent_of_their_mean_size": 17.1}, "RPBE against r²SCAN": {"on_each_member's_sign": {"agree": 5, "disagree": 0}, "on_each_pair's_order": {"agree": 6, "disagree": 0, "too_close_to_tell": 4}, "mean_difference": 0.6, "mean_absolute_difference_as_percent_of_the_mean_size": 2.4, "mean_absolute_difference_in_changes_between_members_as_percent_of_their_mean_size": 14.3}, "PBEsol+SOC against r²SCAN": {"on_each_member's_sign": {"agree": 5, "disagree": 0}, "on_each_pair's_order": {"agree": 6, "disagree": 0, "too_close_to_tell": 4}, "mean_difference": 1.0, "mean_absolute_difference_as_percent_of_the_mean_size": 4.0, "mean_absolute_difference_in_changes_between_members_as_percent_of_their_mean_size": 11.4}}}]}